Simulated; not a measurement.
{"formula": "Sr3Au7Ge4", "space_group": "Imm2", "property": "Bader charges", "method": {"name": "r²SCAN, with Bader's analysis of the density", "program": "our DFT code", "known_error": "In our tests on over 100 crystals, our DFT code's and VASP's mean charges of an element differed by 0.01 e in the median, and by about 0.3 e at most, in perchlorates, where our DFT code's match a calculation with all the electrons."}, "notes": ["Sites are numbered by element in the order of the structure's list, and are given only where an element's atoms differ by 0.05 e or more.", "A Bader charge is not an oxidation state: in a salt it's usually smaller, and in an alloy it also counts how the atoms share the space.", "Our own script averages the atoms' charges, and gives any maximum of the density on a bond between two like atoms of a non-metal or metalloid to those atoms.", "Electrons between the atoms, as in an electride, count as an atom's unless the density has a maximum there.", "The values leave out spin–orbit coupling."], "structure": {"cell": {"a": 4.467, "b": 13.599, "c": 9.785}, "sites": [["Sr", "2a", 0, 0, 0], ["Sr", "4d", 0, 0.3118, 0.0026], ["Au", "2a", 0, 0, 0.4968], ["Au", "2b", 0, 0.5, 0.2071], ["Au", "2b", 0, 0.5, 0.7973], ["Au", "4d", 0, 0.1312, 0.7384], ["Au", "4d", 0, 0.3395, 0.6186], ["Ge", "4d", 0, 0.1333, 0.2747], ["Ge", "4d", 0, 0.3205, 0.3547]], "relaxed_in": "r²SCAN", "starting_structure": "a guess, made by putting other elements into another crystal's structure, and relaxing or resizing it with learned potentials"}, "values": {"mean_charges_e": {"Sr": 1.43, "Au": -0.59, "Ge": -0.04}, "charges_of_unlike_sites_e": {"Au1": -0.48, "Au2": -0.43, "Au3": -0.47, "Au4": -0.61, "Au5": -0.77, "Ge1": -0.1, "Ge2": 0.01}, "mean_basin_volumes_Å3": {"Sr": 17.7, "Au": 23.8, "Ge": 19.5}}, "ground_state": {"method": "r²SCAN", "program": "our DFT code", "energy_above_hull_meV_per_atom": 26, "magnetic_order": "none"}, "run_times": {"this_property": ["Our DFT code, r²SCAN single point with Bader charges (14 atoms, 288 k-points): 42 s on 16 vCPUs (Intel Xeon)."]}}